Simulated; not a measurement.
{"material": "I4/mmm TiAl₃(001) on P6₃/mmc WSe₂(0001)", "family": "metals on semiconductors and insulators", "design": {"substrate": "WSe2", "film": "TiAl3", "fit": 1}, "method": "One abrupt interface between two stoichiometric slabs in vacuum, at 0 K, with the film strained to the substrate. Indices are on the axes of each space group's standard setting. Each crystal was relaxed beforehand in r²SCAN+rVV10 in VASP. The learned potential PET-MAD ranked its faces and endings, and with D3 chose the arrangement, and but for magnetic metals and some other magnets set the film's thinning and inner displacements and each slab's far face, which DFT holds as they are. r²SCAN+rVV10 in our DFT code (PAW, 480 eV, dipole correction) relaxed up to 6 Å on each side of the interface, and the same atoms of each slab alone, for up to three pairs of endings. The values are those of the pair with the highest work of separation less the cost of its two cuts, which is the potential's less what the bare slabs gain in DFT. Band edges are those of the unstrained bulk crystals in HSE06, plus any spin–orbit shift from r²SCAN in VASP, lined up by the atoms' potentials in each slab's middle, and followed to the interface along any field there.", "check_against_measurements": {"summary": "The barriers were compared with published measurements on 249 pairs, whatever face was measured and with a pair's two barriers related by its measured gap, and were 0.45 eV off for electrons and 0.53 for holes (root mean square), with the largest misses on wide gaps. Their differences between two substrates under one metal beat predicting none, though for electrons only narrowly without the gaps of over 5 eV, but those between two metals on one substrate didn't: they were 0.44 eV off against 0.38, though 70% of those measured at 0.2 eV or more had the right sign. The works were compared with those of 62 pairs, mostly from liquid drops on ceramics or glass and then raised by 28% (the median by which the solid metals' calculated surface energies exceed their liquids' measured surface tensions), and were 0.76 J/m² too high on average, most of all on nitrides, SiC and diamond, and their differences were worse than predicting none (1.04 against 0.54 J/m²). The dipole is unchecked. Where two metals' barriers were calculated to differ by 0.65 eV or more, the measured difference was typically a third of that, so a ranking of metals is the calculation's, and may not hold in real contacts. The 25 electron barriers that were calculated at 0.6 eV or less, with 1.5 eV or more for holes, were 0.5 eV too low on average. About a fifth of the library was added after this comparison: most of its magnets, ordered alloys and semimetals, every crystal of over 24 atoms, and those with Pr, Nd or a noble gas. Eleven electron barriers with those metals, seven of them Cr's, were then 0.77 eV off, or 0.43 without Cr on BN, which was 2.2 eV too low. Three more were stopped unfinished.", "properties": {"electron barrier": {"bar": "missed, with an error in a change of substrate of 0.63 eV, against a bar of 0.40 and 1.31 for predicting no change", "least_change_taken_as_resolved": "0.65 eV"}, "hole barrier": {"bar": "missed, with an error in a change of substrate of 0.80 eV, against a bar of 0.40 and 1.71 for predicting no change", "least_change_taken_as_resolved": "0.8 eV"}}, "failed": {"a barrier's change between two metals on one substrate": "an error of 0.44 eV, against a bar of 0.40 and 0.38 for predicting no change", "work of separation": "an error in a change of 1.04 J/m², against a bar of 0.45 and 0.54 for predicting no change"}}, "known_limit": "Against measurements of liquid metals on crystals with a gap, this method's works of separation did worse than predicting no change. They are those of ideal, clean faces, and can be many times the measured ones, above all on diamond, SiC and nitrides.", "warnings": ["Nothing tests how far the two crystals would react in time, or whether this interface could be grown. Other faces, endings or oxygen contents can give very different values."], "substrate": {"formula": "WSe2", "space_group": "P6_3/mmc", "lattice_lengths_A": [3.299, 3.299, 13.083], "face": "(0001)", "cells_in_the_ending": 1, "outer_planes_before_relaxing": "Se, W at 1.7 Å", "on_the_relaxed_bare_face": "each element's outermost atom lies at a depth of 0.0 Å for Se and 1.7 Å for W", "hse06_gap_eV": 1.42, "r2scan_rvv10_gap_without_spin_orbit_coupling_eV": 1.12, "spin_orbit_coupling_included": true, "bare_ionisation_energy_eV": 5.12, "bare_electron_affinity_eV": 3.7}, "film": {"formula": "TiAl3", "space_group": "I4/mmm", "lattice_lengths_A": [3.816, 3.816, 8.548], "face": "(001)", "cells_in_the_ending": 1, "outer_planes_before_relaxing": "TiAl, Al₂ at 2.1 Å", "on_the_relaxed_bare_face": "each element's outermost atom lies at a depth of 0.0 Å for Al and 0.1 Å for Ti", "note": "The lattice lengths are the unstrained crystal's, and the bare levels the strained film's.", "bare_work_function_eV": 4.3}, "fit": "9 cells of TiAl₃(001) on 14 of WSe₂(0001), with [100] along [01-10], in 132.0 Å² and 276 atoms; the film is strained by +4.6% and −3.7% in the plane and −0.2% along its normal", "values": {"electron_barrier_eV": 0.53, "hole_barrier_eV": 0.89, "work_of_separation_J_per_m2": 0.81, "shortest_distance_across_A": 2.61, "interface_dipole_eV": 0.07}, "standard_errors": {}, "definitions": {"electron_barrier_eV": "The substrate's conduction edge less the Fermi level.", "hole_barrier_eV": "The Fermi level less the substrate's valence edge.", "work_of_separation_J_per_m2": "The energy to part the interface into two relaxed slabs, with the film still strained.", "shortest_distance_across_A": "The shortest distance between an atom of the substrate and one of the film.", "interface_dipole_eV": "How far joining raises the film's levels against the substrate's, from where a common vacuum level puts them."}, "search": ["the learned potential PET-MAD, with D3's dispersion, relaxed 32 placings of 2 pairs of endings, and has a work of separation of 1.08 J/m² for this one", "WSe₂ ends, before relaxing and in one cell of its face, in Se, W at 1.7 Å", "TiAl₃ ends, before relaxing and in one cell of its face, in TiAl, Al₂ at 2.1 Å"], "other_endings": ["in the same DFT with TiAl₃ ending in Al₂, TiAl at 2.1 Å, which ranks 0.48 J/m² behind: electron barrier 0.52 eV, hole barrier 0.90 eV, dipole +0.18 eV and work of separation 0.37 J/m², with a bare work function of 4.40 eV for TiAl₃ and Al–Se nearest across (its joined cell's furthest atom, of Al, moved 0.19 Å)"], "bonding": "shortest distance across 2.61 Å (Ti–Se, the film's atom first); contacts within 1.17 times their covalent radii and 0.7 Å of both atoms' shortest: Ti–Se 9.9 per nm² at 2.61–3.26 Å, Al–Se 0.8 per nm² at 2.72 Å", "structure": {"cell_A": [[-9.898, -5.715, 0.0], [3.299, -11.429, 0.0], [0.0, 0.0, 50.4]], "symbols": "Se W Se Se W Se Se W Se Se W Se Se W Se Se W Se Se W Se Se W Se Se W Se Se W Se Se W Se Se W Se Se W Se Se W Se Se W Se Se W Se Se W Se Se W Se Se W Se Se W Se Se W Se Se W Se Se W Se Se W Se Se W Se Se W Se Se W Se Se W Se Se W Se Se W Se Se W Se Se W Se Se W Se Se W Se Se W Se Se W Se Se W Se Se W Se Se W Se Se W Se Se W Se Se W Se Se W Se Se W Se Se W Se Se W Se Se W Se Se W Se Se W Se Se W Se Se W Se Se W Se Se W Se Se W Se Se W Se Se W Se Al Al Ti Al Al Al Ti Al Al Al Ti Al Al Al Ti Al Al Al Ti Al Al Al Ti Al Al Al Ti Al Al Al Ti Al Al Al Ti Al Al Al Ti Al Al Al Ti Al Al Al Ti Al Al Al Ti Al Al Al Ti Al Al Al Ti Al Al Al Ti Al Al Al Ti Al Al Al Ti Al Al Al Ti Al Al Al Ti Al Al Al Ti Al Al Al Ti Al Al Al Ti Al Al Al Ti Al Al Al Ti Al Al Al Ti Al Al Al Ti Al", "substrate_atoms": 168, "positions_from_the_learned_potential_A": [[-3.29, -13.34, 7.1], [-4.95, -12.39, 8.76], [-3.3, -13.34, 10.42], [-4.95, -12.38, 13.74], [-3.3, -13.33, 15.4], [-4.95, -12.38, 17.07], [-3.3, -13.33, 20.28], [-4.95, -12.38, 21.94], [-3.3, -13.33, 23.61], [-5.0, -12.42, 26.89], [-3.34, -13.37, 28.54], [-4.91, -12.36, 30.27], [-4.94, -10.48, 7.1], [-6.59, -9.53, 8.76], [-4.95, -10.48, 10.42], [-6.6, -9.52, 13.74], [-4.95, -10.48, 15.4], [-6.6, -9.52, 17.07], [-4.95, -10.48, 20.28], [-6.6, -9.52, 21.94], [-4.95, -10.48, 23.61], [-6.65, -9.56, 26.89], [-4.98, -10.5, 28.53], [-6.56, -9.51, 30.24], [-6.59, -7.63, 7.1], [-8.24, -6.67, 8.76], [-6.59, -7.63, 10.42], [-8.25, -6.67, 13.74], [-6.6, -7.62, 15.4], [-8.25, -6.67, 17.07], [-6.6, -7.62, 20.28], [-8.25, -6.67, 21.94], [-6.6, -7.62, 23.61], [-8.3, -6.67, 26.91], [-6.62, -7.63, 28.53], [-8.23, -6.66, 30.24], [-1.64, -10.48, 7.1], [-3.3, -9.53, 8.76], [-1.65, -10.48, 10.42], [-3.3, -9.52, 13.74], [-1.65, -10.48, 15.4], [-3.3, -9.52, 17.07], [-1.65, -10.48, 20.28], [-3.3, -9.52, 21.94], [-1.65, -10.48, 23.61], [-3.33, -9.56, 26.85], [-1.67, -10.5, 28.52], [-3.33, -9.56, 30.14], [-3.29, -7.63, 7.1], [-4.95, -6.67, 8.76], [-3.3, -7.63, 10.42], [-4.95, -6.67, 13.74], [-3.3, -7.62, 15.4], [-4.95, -6.67, 17.07], [-3.3, -7.62, 20.28], [-4.95, -6.67, 21.94], [-3.3, -7.62, 23.61], [-4.98, -6.69, 26.85], [-3.33, -7.65, 28.51], [-4.97, -6.72, 30.17], [-4.94, -4.77, 7.1], [-6.59, -3.82, 8.76], [-4.95, -4.77, 10.42], [-6.6, -3.81, 13.74], [-4.95, -4.76, 15.4], [-6.6, -3.81, 17.07], [-4.95, -4.76, 20.28], [-6.6, -3.81, 21.94], [-4.95, -4.76, 23.61], [-6.64, -3.84, 26.88], [-4.99, -4.8, 28.53], [-6.58, -3.83, 30.24], [1.66, -10.48, 7.1], [0.0, -9.53, 8.76], [1.65, -10.48, 10.42], [0.0, -9.52, 13.74], [1.65, -10.48, 15.4], [0.0, -9.52, 17.07], [1.65, -10.48, 20.28], [0.0, -9.52, 21.94], [1.65, -10.48, 23.61], [0.01, -9.53, 26.92], [1.61, -10.51, 28.61], [-0.07, -9.58, 30.27], [0.01, -7.63, 7.1], [-1.65, -6.67, 8.76], [0.0, -7.63, 10.42], [-1.65, -6.67, 13.74], [0.0, -7.62, 15.4], [-1.65, -6.67, 17.07], [0.0, -7.62, 20.28], [-1.65, -6.67, 21.94], [0.0, -7.62, 23.61], [-1.65, -6.67, 26.91], [-0.04, -7.65, 28.62], [-1.74, -6.7, 30.26], [-1.64, -4.77, 7.1], [-3.3, -3.82, 8.76], [-1.65, -4.77, 10.42], [-3.3, -3.81, 13.74], [-1.65, -4.76, 15.4], [-3.3, -3.81, 17.07], [-1.65, -4.76, 20.28], [-3.3, -3.81, 21.94], [-1.65, -4.76, 23.61], [-3.31, -3.83, 26.91], [-1.69, -4.79, 28.6], [-3.39, -3.82, 30.24], [-3.29, -1.91, 7.1], [-1.65, -12.39, 8.76], [-3.3, -1.91, 10.42], [-1.65, -12.38, 13.74], [0.0, -13.33, 15.4], [-1.65, -12.38, 17.07], [0.0, -13.33, 20.28], [-1.65, -12.38, 21.94], [0.0, -13.33, 23.61], [-1.68, -12.42, 26.88], [-0.04, -13.35, 28.57], [-1.72, -12.38, 30.18], [-6.59, -13.34, 7.1], [1.65, -6.67, 8.76], [-6.59, -13.34, 10.42], [1.65, -6.67, 13.74], [-6.6, -13.33, 15.4], [1.65, -6.67, 17.07], [-6.6, -13.33, 20.28], [1.65, -6.67, 21.94], [-6.6, -13.33, 23.61], [1.62, -6.7, 26.97], [-6.6, -13.33, 28.61], [1.61, -6.7, 30.32], [-8.24, -10.48, 7.1], [0.0, -3.82, 8.76], [-8.24, -10.48, 10.42], [0.0, -3.81, 13.74], [-8.25, -10.48, 15.4], [0.0, -3.81, 17.07], [-8.25, -10.48, 20.28], [0.0, -3.81, 21.94], [-8.25, -10.48, 23.61], [-0.01, -3.84, 26.96], [-8.24, -10.5, 28.62], [-0.02, -3.85, 30.28], [0.01, -1.91, 7.1], [-1.65, -0.96, 8.76], [0.0, -1.91, 10.42], [-1.65, -0.95, 13.74], [0.0, -1.9, 15.4], [-1.65, -0.95, 17.07], [0.0, -1.9, 20.28], [-1.65, -0.95, 21.94], [0.0, -1.9, 23.61], [-1.66, -0.98, 26.94], [-0.01, -1.93, 28.61], [-1.68, -1.0, 30.27], [-8.24, -4.77, 7.1], [-6.59, -15.25, 8.76], [-8.24, -4.77, 10.42], [-6.6, -15.24, 13.74], [-4.95, -16.19, 15.4], [-6.6, -15.24, 17.07], [-4.95, -16.19, 20.28], [-6.6, -15.24, 21.94], [-4.95, -16.19, 23.61], [-6.64, -15.24, 26.95], [-4.96, -16.19, 28.57], [-6.62, -15.25, 30.27], [-7.43, -9.5, 43.3], [-7.98, -12.04, 43.3], [0.82, -4.74, 41.27], [-6.33, -11.09, 41.21], [-7.98, -12.04, 39.12], [-7.42, -9.5, 39.13], [-6.32, -11.09, 36.99], [0.83, -4.74, 37.04], [-7.44, -9.5, 34.89], [-7.98, -12.04, 34.9], [-3.61, -11.75, 32.7], [-6.34, -11.09, 32.95], [-9.63, -6.32, 43.3], [-0.28, -3.15, 43.3], [-1.37, -1.56, 41.27], [-8.52, -7.91, 41.21], [-0.28, -3.15, 39.12], [-9.62, -6.33, 39.13], [-8.52, -7.91, 37.01], [-1.38, -1.56, 37.04], [-9.63, -6.32, 34.91], [-0.29, -3.14, 34.93], [-5.83, -8.57, 32.71], [-8.57, -7.91, 32.95], [1.37, -8.86, 43.3], [0.82, -11.4, 43.3], [-0.28, -9.82, 41.27], [2.47, -10.45, 41.21], [0.82, -11.41, 39.12], [1.37, -8.87, 39.13], [2.48, -10.45, 37.01], [-0.28, -9.82, 37.03], [1.39, -8.86, 34.91], [0.81, -11.4, 34.94], [-7.97, -5.41, 32.68], [2.45, -10.45, 32.95], [-0.83, -5.69, 43.3], [-1.38, -8.23, 43.3], [-2.47, -6.64, 41.27], [0.27, -7.28, 41.21], [-1.38, -8.23, 39.12], [-0.83, -5.69, 39.13], [0.29, -7.28, 37.02], [-2.48, -6.65, 37.03], [-0.81, -5.68, 34.92], [-1.38, -8.23, 34.93], [-6.87, -13.64, 32.61], [0.28, -7.28, 32.96], [-3.03, -2.51, 43.3], [-3.58, -5.05, 43.3], [-4.67, -3.47, 41.27], [-1.93, -4.1, 41.21], [-3.58, -5.06, 39.12], [-3.03, -2.52, 39.13], [-1.92, -4.1, 37.02], [-4.68, -3.47, 37.03], [-3.04, -2.51, 34.92], [-3.56, -5.06, 34.91], [0.76, -4.71, 32.71], [-1.91, -4.09, 32.94], [-1.93, -10.77, 43.3], [-2.48, -13.31, 43.3], [-3.57, -11.72, 41.27], [-0.83, -12.36, 41.21], [-2.48, -13.31, 39.12], [-1.93, -10.77, 39.13], [-0.84, -12.36, 37.01], [-3.58, -11.73, 37.02], [-1.94, -10.77, 34.89], [-2.47, -13.31, 34.88], [-1.45, -1.51, 32.81], [-0.82, -12.34, 32.92], [-4.13, -7.59, 43.3], [-4.68, -10.13, 43.3], [-5.77, -8.55, 41.27], [-3.03, -9.18, 41.21], [-4.68, -10.14, 39.12], [-4.13, -7.6, 39.13], [-3.04, -9.19, 37.0], [-5.78, -8.55, 37.02], [-4.11, -7.6, 34.88], [-4.68, -10.13, 34.87], [-0.24, -9.79, 32.83], [-3.0, -9.18, 32.88], [-6.33, -4.42, 43.3], [-6.88, -6.96, 43.3], [-7.97, -5.37, 41.27], [-5.23, -6.01, 41.21], [-6.88, -6.96, 39.12], [-6.32, -4.42, 39.13], [-5.23, -6.01, 36.99], [-7.97, -5.37, 37.02], [-6.31, -4.43, 34.88], [-6.88, -6.96, 34.88], [-2.36, -6.65, 32.8], [-5.19, -6.02, 32.92], [-5.23, -12.67, 43.3], [-5.78, -15.21, 43.3], [-6.87, -13.63, 41.27], [-4.13, -14.26, 41.21], [-5.78, -15.22, 39.12], [-5.23, -12.68, 39.13], [-4.12, -14.27, 36.98], [-6.87, -13.63, 37.03], [-5.23, -12.68, 34.87], [-5.78, -15.22, 34.89], [-4.59, -3.49, 32.72], [-4.11, -14.28, 32.96]], "relaxed_positions_A": [[-3.29, -13.34, 7.1], [-4.95, -12.39, 8.76], [-3.3, -13.34, 10.42], [-4.95, -12.38, 13.74], [-3.3, -13.33, 15.4], [-4.95, -12.38, 17.07], [-3.3, -13.33, 20.28], [-4.95, -12.38, 21.94], [-3.3, -13.33, 23.61], [-4.98, -12.4, 26.86], [-3.27, -13.33, 28.48], [-4.85, -12.31, 30.22], [-4.94, -10.48, 7.1], [-6.59, -9.53, 8.76], [-4.95, -10.48, 10.42], [-6.6, -9.52, 13.74], [-4.95, -10.48, 15.4], [-6.6, -9.52, 17.07], [-4.95, -10.48, 20.28], [-6.6, -9.52, 21.94], [-4.95, -10.48, 23.61], [-6.63, -9.52, 26.84], [-4.92, -10.44, 28.45], [-6.52, -9.46, 30.2], [-6.59, -7.63, 7.1], [-8.24, -6.67, 8.76], [-6.59, -7.63, 10.42], [-8.25, -6.67, 13.74], [-6.6, -7.62, 15.4], [-8.25, -6.67, 17.07], [-6.6, -7.62, 20.28], [-8.25, -6.67, 21.94], [-6.6, -7.62, 23.61], [-8.29, -6.63, 26.87], [-6.59, -7.58, 28.47], [-8.21, -6.64, 30.22], [-1.64, -10.48, 7.1], [-3.3, -9.53, 8.76], [-1.65, -10.48, 10.42], [-3.3, -9.52, 13.74], [-1.65, -10.48, 15.4], [-3.3, -9.52, 17.07], [-1.65, -10.48, 20.28], [-3.3, -9.52, 21.94], [-1.65, -10.48, 23.61], [-3.29, -9.51, 26.76], [-1.66, -10.47, 28.45], [-3.29, -9.51, 30.11], [-3.29, -7.63, 7.1], [-4.95, -6.67, 8.76], [-3.3, -7.63, 10.42], [-4.95, -6.67, 13.74], [-3.3, -7.62, 15.4], [-4.95, -6.67, 17.07], [-3.3, -7.62, 20.28], [-4.95, -6.67, 21.94], [-3.3, -7.62, 23.61], [-4.95, -6.66, 26.77], [-3.32, -7.62, 28.45], [-4.94, -6.69, 30.13], [-4.94, -4.77, 7.1], [-6.59, -3.82, 8.76], [-4.95, -4.77, 10.42], [-6.6, -3.81, 13.74], [-4.95, -4.76, 15.4], [-6.6, -3.81, 17.07], [-4.95, -4.76, 20.28], [-6.6, -3.81, 21.94], [-4.95, -4.76, 23.61], [-6.61, -3.81, 26.83], [-4.95, -4.78, 28.47], [-6.54, -3.78, 30.2], [1.66, -10.48, 7.1], [0.0, -9.53, 8.76], [1.65, -10.48, 10.42], [0.0, -9.52, 13.74], [1.65, -10.48, 15.4], [0.0, -9.52, 17.07], [1.65, -10.48, 20.28], [0.0, -9.52, 21.94], [1.65, -10.48, 23.61], [0.05, -9.49, 26.89], [1.66, -10.47, 28.59], [-0.05, -9.56, 30.25], [0.01, -7.63, 7.1], [-1.65, -6.67, 8.76], [0.0, -7.63, 10.42], [-1.65, -6.67, 13.74], [0.0, -7.62, 15.4], [-1.65, -6.67, 17.07], [0.0, -7.62, 20.28], [-1.65, -6.67, 21.94], [0.0, -7.62, 23.61], [-1.61, -6.64, 26.89], [0.0, -7.61, 28.6], [-1.73, -6.67, 30.24], [-1.64, -4.77, 7.1], [-3.3, -3.82, 8.76], [-1.65, -4.77, 10.42], [-3.3, -3.81, 13.74], [-1.65, -4.76, 15.4], [-3.3, -3.81, 17.07], [-1.65, -4.76, 20.28], [-3.3, -3.81, 21.94], [-1.65, -4.76, 23.61], [-3.28, -3.8, 26.86], [-1.66, -4.75, 28.58], [-3.37, -3.78, 30.23], [-3.29, -1.91, 7.1], [-1.65, -12.39, 8.76], [-3.3, -1.91, 10.42], [-1.65, -12.38, 13.74], [0.0, -13.33, 15.4], [-1.65, -12.38, 17.07], [0.0, -13.33, 20.28], [-1.65, -12.38, 21.94], [0.0, -13.33, 23.61], [-1.64, -12.38, 26.8], [-0.02, -13.31, 28.52], [-1.68, -12.34, 30.16], [-6.59, -13.34, 7.1], [1.65, -6.67, 8.76], [-6.59, -13.34, 10.42], [1.65, -6.67, 13.74], [-6.6, -13.33, 15.4], [1.65, -6.67, 17.07], [-6.6, -13.33, 20.28], [1.65, -6.67, 21.94], [-6.6, -13.33, 23.61], [1.66, -6.66, 26.93], [-6.6, -13.3, 28.6], [1.63, -6.66, 30.33], [-8.24, -10.48, 7.1], [0.0, -3.82, 8.76], [-8.24, -10.48, 10.42], [0.0, -3.81, 13.74], [-8.25, -10.48, 15.4], [0.0, -3.81, 17.07], [-8.25, -10.48, 20.28], [0.0, -3.81, 21.94], [-8.25, -10.48, 23.61], [0.02, -3.82, 26.93], [-8.21, -10.48, 28.59], [0.02, -3.83, 30.28], [0.01, -1.91, 7.1], [-1.65, -0.96, 8.76], [0.0, -1.91, 10.42], [-1.65, -0.95, 13.74], [0.0, -1.9, 15.4], [-1.65, -0.95, 17.07], [0.0, -1.9, 20.28], [-1.65, -0.95, 21.94], [0.0, -1.9, 23.61], [-1.62, -0.94, 26.92], [0.02, -1.91, 28.58], [-1.66, -0.99, 30.26], [-8.24, -4.77, 7.1], [-6.59, -15.25, 8.76], [-8.24, -4.77, 10.42], [-6.6, -15.24, 13.74], [-4.95, -16.19, 15.4], [-6.6, -15.24, 17.07], [-4.95, -16.19, 20.28], [-6.6, -15.24, 21.94], [-4.95, -16.19, 23.61], [-6.61, -15.2, 26.92], [-4.94, -16.15, 28.55], [-6.6, -15.22, 30.28], [-7.45, -9.53, 43.36], [-8.0, -12.07, 43.36], [0.81, -4.76, 41.32], [-6.34, -11.11, 41.27], [-7.99, -12.07, 39.18], [-7.44, -9.53, 39.18], [-6.34, -11.12, 37.03], [0.8, -4.76, 37.07], [-7.46, -9.53, 34.92], [-8.01, -12.07, 34.95], [-3.63, -11.78, 32.72], [-6.36, -11.13, 33.0], [-9.65, -6.35, 43.36], [-0.3, -3.18, 43.36], [-1.39, -1.59, 41.32], [-8.54, -7.94, 41.27], [-0.3, -3.18, 39.18], [-9.64, -6.36, 39.18], [-8.54, -7.94, 37.05], [-1.4, -1.59, 37.07], [-9.65, -6.36, 34.94], [-0.31, -3.17, 34.96], [-5.84, -8.62, 32.74], [-8.58, -7.95, 32.97], [1.35, -8.89, 43.36], [0.8, -11.43, 43.36], [-0.29, -9.84, 41.32], [2.46, -10.48, 41.27], [0.8, -11.44, 39.18], [1.36, -8.9, 39.18], [2.47, -10.48, 37.05], [-0.3, -9.85, 37.06], [1.36, -8.9, 34.95], [0.78, -11.43, 34.96], [-8.0, -5.46, 32.67], [2.43, -10.49, 32.97], [-0.85, -5.72, 43.36], [-1.4, -8.26, 43.36], [-2.49, -6.67, 41.32], [0.26, -7.3, 41.27], [-1.4, -8.26, 39.18], [-0.84, -5.72, 39.18], [0.27, -7.3, 37.05], [-2.49, -6.68, 37.06], [-0.84, -5.71, 34.96], [-1.41, -8.26, 34.94], [-6.92, -13.69, 32.6], [0.25, -7.31, 32.99], [-3.05, -2.54, 43.36], [-3.6, -5.08, 43.36], [-4.69, -3.5, 41.32], [-1.94, -4.13, 41.27], [-3.6, -5.09, 39.18], [-3.04, -2.55, 39.18], [-1.95, -4.13, 37.06], [-4.69, -3.5, 37.06], [-3.06, -2.53, 34.94], [-3.58, -5.09, 34.94], [0.72, -4.74, 32.73], [-1.94, -4.12, 32.97], [-1.95, -10.8, 43.36], [-2.5, -13.34, 43.36], [-3.59, -11.75, 41.32], [-0.84, -12.38, 41.27], [-2.5, -13.34, 39.18], [-1.94, -10.8, 39.18], [-0.86, -12.39, 37.05], [-3.59, -11.76, 37.06], [-1.94, -10.79, 34.92], [-2.47, -13.33, 34.91], [-1.45, -1.54, 32.83], [-0.84, -12.37, 32.87], [-4.15, -7.62, 43.36], [-4.7, -10.16, 43.36], [-5.79, -8.57, 41.32], [-3.04, -9.21, 41.27], [-4.7, -10.17, 39.18], [-4.14, -7.63, 39.18], [-3.06, -9.22, 37.05], [-5.79, -8.58, 37.05], [-4.12, -7.64, 34.91], [-4.67, -10.16, 34.9], [-0.27, -9.82, 32.84], [-3.03, -9.22, 32.8], [-6.35, -4.45, 43.36], [-6.9, -6.99, 43.36], [-7.99, -5.4, 41.32], [-5.24, -6.03, 41.27], [-6.89, -6.99, 39.18], [-6.34, -4.45, 39.18], [-5.25, -6.04, 37.03], [-7.99, -5.41, 37.06], [-6.32, -4.47, 34.9], [-6.89, -7.0, 34.91], [-2.38, -6.67, 32.8], [-5.19, -6.07, 32.92], [-5.25, -12.7, 43.36], [-5.8, -15.24, 43.36], [-6.89, -13.65, 41.32], [-4.14, -14.29, 41.27], [-5.8, -15.25, 39.18], [-5.24, -12.71, 39.18], [-4.14, -14.3, 37.02], [-6.89, -13.66, 37.06], [-5.24, -12.71, 34.9], [-5.8, -15.26, 34.93], [-4.6, -3.52, 32.71], [-4.12, -14.31, 33.0]], "largest_force_eV_per_A": 0.028}, "run_times": ["structure search with the learned potential PET-MAD and D3 (276 atoms): 210 s on 16 vCPUs (Intel Xeon).", "r²SCAN+rVV10 potentials and edges of a bulk crystal in our DFT code (6 atoms): 6 s on 16 vCPUs (AMD EPYC).", "HSE06 band edges of a bulk crystal in our DFT code (6 atoms): 15 s on 16 vCPUs (AMD EPYC).", "r²SCAN+rVV10 relaxation of a slab in our DFT code, 5 runs (108 to 276 atoms): 53 to 2,279 s each on 16 vCPUs (Intel Xeon).", "r²SCAN+rVV10 single point of a slab in our DFT code, 3 runs (168 to 276 atoms): 377 to 922 s each on 60 vCPUs (AMD EPYC, Intel Xeon).", "r²SCAN+rVV10 single point of a slab in our DFT code, 2 runs (108 atoms): 43 to 51 s each on 16 vCPUs (AMD EPYC, Intel Xeon)."]}